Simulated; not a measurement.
{"series": "Adsorption of the hydrides of Ge, As, Se and Br on α-cristobalite SiO₂(101) with 4.9 Si–CH₃ per nm²", "what_changes": "the element", "about": "These values are gathered from the members' own records, and the series may have further members that aren't given here. A pair of members is compared in the methods that have both. The methods disagree on it if two put it in opposite orders, each by more than any stated margin, and it's otherwise too close to tell if one is within that margin. Signs are counted likewise. A percentage is null where the mean size is within the margin. Agreement between methods doesn't show that they're right.", "quantities": [{"quantity": "adsorption energy, in eV", "methods_and_checks": ["Plane-wave PAW DFT, with one adsorbate in a periodic slab's cell. A learned potential proposed the poses, r²SCAN+rVV10 relaxed the best, and the other functionals took its lowest structure, which they relaxed again on metals and left as it was elsewhere, so another form may be lower in them. Each value is for the lowest structure found in which the adsorbate stays whole, counted from the clean slab and the free adsorbate, and is negative for binding. A member that reacted in every start, or in effect in its lowest structure, is missing. Reactions weren't searched for and no barrier was calculated, so a member with no remark on a lower product may be only metastable too. Members can also differ in their cell, as each one's coverage shows, and unlike surfaces in their slab's thickness and in how fully they're ended."], "members": [{"member": "GeH4", "note": "0.6 per nm²; no bond to the surface; its class is unchecked against measurements", "r²SCAN+rVV10": -0.17, "rev-vdW-DF2": -0.15, "RPBE-D3": -0.19, "HSE06-D3": -0.23, "ωB97M-V": -0.21}, {"member": "AsH3", "note": "0.6 per nm²; no bond to the surface; its class is unchecked against measurements", "r²SCAN+rVV10": -0.18, "rev-vdW-DF2": -0.17, "RPBE-D3": -0.21, "HSE06-D3": -0.25, "ωB97M-V": -0.2}, {"member": "HBr", "note": "0.6 per nm²; hydrogen-bonded; its class is unchecked against measurements", "r²SCAN+rVV10": -0.3, "rev-vdW-DF2": -0.28, "RPBE-D3": -0.31, "HSE06-D3": -0.33, "ωB97M-V": -0.28}], "agreement": {"margin": 0.05, "all methods": {"on_each_member's_sign": {"agree": 3, "disagree": 0}, "on_each_pair's_order": {"agree": 2, "disagree": 0, "too_close_to_tell": 1}}, "rev-vdW-DF2 against r²SCAN+rVV10": {"on_each_member's_sign": {"agree": 3, "disagree": 0}, "on_each_pair's_order": {"agree": 2, "disagree": 0, "too_close_to_tell": 1}, "mean_difference": 0.0167, "mean_absolute_difference_as_percent_of_the_mean_size": 7.7, "mean_absolute_difference_in_changes_between_members_as_percent_of_their_mean_size": 7.7}, "RPBE-D3 against r²SCAN+rVV10": {"on_each_member's_sign": {"agree": 3, "disagree": 0}, "on_each_pair's_order": {"agree": 2, "disagree": 0, "too_close_to_tell": 1}, "mean_difference": -0.02, "mean_absolute_difference_as_percent_of_the_mean_size": 9.2, "mean_absolute_difference_in_changes_between_members_as_percent_of_their_mean_size": 15.4}, "HSE06-D3 against r²SCAN+rVV10": {"on_each_member's_sign": {"agree": 3, "disagree": 0}, "on_each_pair's_order": {"agree": 2, "disagree": 0, "too_close_to_tell": 1}, "mean_difference": -0.0533, "mean_absolute_difference_as_percent_of_the_mean_size": 24.6, "mean_absolute_difference_in_changes_between_members_as_percent_of_their_mean_size": 30.8}, "ωB97M-V against r²SCAN+rVV10": {"on_each_member's_sign": {"agree": 3, "disagree": 0}, "on_each_pair's_order": {"agree": 2, "disagree": 0, "too_close_to_tell": 1}, "mean_difference": -0.0133, "mean_absolute_difference_as_percent_of_the_mean_size": 12.3, "mean_absolute_difference_in_changes_between_members_as_percent_of_their_mean_size": 46.2}}}]}